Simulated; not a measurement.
{"material": "P2₁/c Ag₂SiS₃(10-1) on P-3m1 SnS₂(0001)", "family": "junctions of semiconductors and insulators", "design": {"substrate": "SnS2", "film": "Ag2SiS3", "fit": 1}, "method": "One abrupt interface between two stoichiometric slabs in vacuum, at 0 K, with the film strained to the substrate. Indices are on the axes of each space group's standard setting. Each crystal was relaxed beforehand in r²SCAN+rVV10 in VASP. The learned potential PET-MAD ranked its faces and endings, and with D3 chose the arrangement, and but for magnetic metals and some other magnets set the film's thinning and inner displacements and each slab's far face, which DFT holds as they are. r²SCAN+rVV10 in our DFT code (PAW, 480 eV, dipole correction) relaxed up to 6 Å on each side of the interface, and the same atoms of each slab alone, for up to three pairs of endings. The values are those of the pair with the highest work of separation less the cost of its two cuts, which is the potential's less what the bare slabs gain in DFT. Band edges are those of the unstrained bulk crystals in HSE06, plus any spin–orbit shift from r²SCAN in VASP, lined up by the atoms' potentials in each slab's middle, and followed to the interface along any field there.", "check_against_measurements": {"summary": "The valence offsets were compared with published measurements on 103 pairs, whatever face was measured, and the conduction offsets on 40, many of them derived from measured gaps. They were 0.91 and 0.93 eV off (root mean square). Half of the valence offsets were within 0.38 eV, but 19 missed by over 1 eV, and the worst by 3.9 eV. Sorted afterwards, those with a face that is said to be made neutral by a partly filled plane, or with a warning of a field, did no better than predicting no change, and those with a gap of over 6 eV were about 1.2 eV off. The work and the dipole are unchecked. About a fifth of the library was added after this comparison: most of its magnets, ordered alloys and semimetals, every crystal of over 24 atoms, and those with Pr, Nd or a noble gas.", "properties": {"valence offset": {"bar": "missed, with a mean error in a change of 0.92 eV, against a bar of 0.35 and 1.76 for predicting no change", "least_change_taken_as_resolved": "0.95 eV"}, "conduction offset": {"bar": "missed, with a mean error in a change of 0.70 eV, against a bar of 0.35 and 1.42 for predicting no change", "least_change_taken_as_resolved": "0.95 eV"}}}, "warnings": ["Nothing tests how far the two crystals would react in time, or whether this interface could be grown. Other faces, endings or oxygen contents can give very different values."], "caution": "Some of these results are doubtful; see the notes after them.", "substrate": {"formula": "SnS2", "space_group": "P-3m1", "lattice_lengths_A": [3.664, 3.664, 5.928], "face": "(0001)", "cells_in_the_ending": 1, "outer_planes_before_relaxing": "S, Sn at 1.5 Å, S at 2.9 Å", "on_the_relaxed_bare_face": "each element's outermost atom lies at a depth of 0.0 Å for S and 1.5 Å for Sn", "hse06_gap_eV": 2.28, "r2scan_rvv10_gap_without_spin_orbit_coupling_eV": 1.69, "spin_orbit_coupling_included": true, "bare_ionisation_energy_eV": 7.31, "bare_electron_affinity_eV": 5.03}, "film": {"formula": "Ag2SiS3", "space_group": "P2_1/c", "lattice_lengths_A": [6.587, 6.612, 13.043], "face": "(10-1)", "cells_in_the_ending": 1, "outer_planes_before_relaxing": "Ag, S₂ at 0.7 Å, SiS at 1.4 Å, Ag₂ at 2.5 Å (the cut goes through a plane of S₃, and leaves it partly filled, with S₂)", "on_the_relaxed_bare_face": "each element's outermost atom lies at a depth of 0.0 Å for S, 0.1 Å for Ag and 0.9 Å for Si", "note": "The lattice lengths are the unstrained crystal's, and the bare levels the strained film's.", "hse06_gap_eV": 2.51, "r2scan_rvv10_gap_without_spin_orbit_coupling_eV": 1.82, "spin_orbit_coupling_included": true, "bare_ionisation_energy_eV": 6.35, "bare_electron_affinity_eV": 3.84}, "fit": "1 cell of Ag₂SiS₃(10-1) on 6 of SnS₂(0001), with [010] along [1-100], in 69.8 Å² and 144 atoms; the film is strained by −4.0% and −4.7% in the plane and +5.7% along its normal", "values": {"valence_offset_eV": 1.25, "conduction_offset_eV": 1.47, "work_of_separation_J_per_m2": 0.24, "shortest_distance_across_A": 2.54, "interface_dipole_eV": 0.29, "alignment": "staggered (type II), with the lower conduction edge in SnS₂ and the higher valence edge in Ag₂SiS₃"}, "standard_errors": {}, "definitions": {"valence_offset_eV": "The film's valence edge less the substrate's.", "conduction_offset_eV": "The film's conduction edge less the substrate's.", "work_of_separation_J_per_m2": "The energy to part the interface into two relaxed slabs, with the film still strained.", "shortest_distance_across_A": "The shortest distance between an atom of the substrate and one of the film.", "interface_dipole_eV": "How far joining raises the film's levels against the substrate's, from where a common vacuum level puts them."}, "search": ["the learned potential PET-MAD, with D3's dispersion, relaxed 32 placings, and has a work of separation of 0.27 J/m² for this one", "SnS₂ ends, before relaxing and in one cell of its face, in S, Sn at 1.5 Å, S at 2.9 Å", "Ag₂SiS₃ ends, before relaxing and in one cell of its face, in Ag, S₂ at 0.7 Å, SiS at 1.4 Å, Ag₂ at 2.5 Å (the cut goes through a plane of S₃, and leaves it partly filled, with S₂)"], "other_endings": [], "bonding": "shortest distance across 2.54 Å (Ag–S, the film's atom first); contacts within 1.17 times their covalent radii and 0.7 Å of both atoms' shortest: Ag–S 1.4 per nm² at 2.54 Å", "structure": {"cell_A": [[0.0, 6.346, 0.0], [-10.992, 0.0, 0.0], [0.0, 0.0, 60.48]], "symbols": "S Sn S S Sn S S Sn S S Sn S S Sn S S Sn S S Sn S S Sn S S Sn S S Sn S S Sn S S Sn S S Sn S S Sn S S Sn S S Sn S S Sn S S Sn S S Sn S S Sn S S Sn S S Sn S S Sn S S Sn S Ag S S S Si Ag Ag Ag Si S S S S S S Si Ag Ag Ag Ag Si S S S S S S Si Ag Ag Ag Ag Si S S S S S S Si Ag Ag Ag Ag Si S S S S S S Si Ag Ag Ag Ag Si S S S S S S Si Ag Ag Ag Si S S S Ag", "substrate_atoms": 72, "positions_from_the_learned_potential_A": [[-5.49, 1.06, 7.76], [-7.33, 0.0, 9.23], [-7.33, 2.12, 10.69], [-5.5, 1.06, 13.69], [-7.33, -0.0, 15.15], [-7.33, 2.12, 16.62], [-5.5, 1.06, 19.62], [-7.33, -0.0, 21.08], [-7.33, 2.12, 22.54], [-5.48, 1.05, 25.53], [-7.36, 0.02, 26.94], [-7.34, 2.1, 28.44], [-7.33, 4.23, 7.76], [-9.16, 3.18, 9.23], [-9.16, 5.29, 10.69], [-7.33, 4.23, 13.69], [-9.16, 3.17, 15.15], [-9.16, 5.29, 16.62], [-7.33, 4.23, 19.62], [-9.16, 3.17, 21.08], [-9.16, 5.29, 22.54], [-7.33, 4.23, 25.53], [-9.17, 3.18, 27.0], [-9.16, 5.31, 28.45], [-1.83, 1.06, 7.76], [-3.66, 0.0, 9.23], [-3.66, 2.12, 10.69], [-1.83, 1.06, 13.69], [-3.66, -0.0, 15.15], [-3.66, 2.12, 16.62], [-1.83, 1.06, 19.62], [-3.66, -0.0, 21.08], [-3.66, 2.12, 22.54], [-1.83, 1.07, 25.52], [-3.63, 0.03, 26.99], [-3.66, 2.13, 28.46], [-3.66, 4.23, 7.76], [-5.49, 3.18, 9.23], [-5.5, 5.29, 10.69], [-3.66, 4.23, 13.69], [-5.5, 3.17, 15.15], [-5.5, 5.29, 16.62], [-3.66, 4.23, 19.62], [-5.5, 3.17, 21.08], [-5.5, 5.29, 22.54], [-3.68, 4.25, 25.56], [-5.5, 3.15, 26.99], [-5.53, 5.31, 28.45], [-9.16, 1.06, 7.76], [-10.99, 0.0, 9.23], [-0.0, 2.12, 10.69], [-9.16, 1.06, 13.69], [0.0, 0.0, 15.15], [0.0, 2.12, 16.62], [-9.16, 1.06, 19.62], [0.0, 0.0, 21.08], [0.0, 2.12, 22.54], [-9.18, 1.08, 25.51], [-0.0, 0.02, 26.99], [-0.01, 2.13, 28.47], [-10.99, 4.23, 7.76], [-1.83, 3.18, 9.23], [-1.83, 5.29, 10.69], [0.0, 4.23, 13.69], [-1.83, 3.17, 15.15], [-1.83, 5.29, 16.62], [0.0, 4.23, 19.62], [-1.83, 3.17, 21.08], [-1.83, 5.29, 22.54], [-0.01, 4.25, 25.54], [-1.83, 3.19, 27.0], [-1.84, 5.31, 28.47], [-3.61, 1.69, 52.57], [-4.48, 5.8, 52.6], [-0.99, 0.16, 52.72], [-2.06, 3.35, 51.87], [-2.54, 5.48, 51.84], [-0.04, 1.07, 50.66], [-5.01, 0.55, 50.32], [-9.27, 3.4, 49.42], [-2.37, 3.39, 49.73], [-2.6, 5.51, 49.59], [-9.69, 5.85, 49.2], [-6.38, 5.18, 49.12], [-4.03, 2.36, 48.94], [-0.65, 2.68, 48.73], [-7.51, 2.1, 48.32], [-7.87, 6.3, 48.28], [-1.25, 0.4, 47.86], [-5.05, 4.07, 47.3], [-10.66, 4.42, 47.09], [-3.45, 1.74, 46.47], [-7.8, 2.0, 46.15], [-8.06, 6.21, 46.1], [-4.06, 5.77, 45.73], [-0.63, 6.17, 45.55], [-9.44, 3.0, 45.38], [-6.02, 2.57, 45.22], [-2.0, 3.04, 44.84], [-2.29, 5.18, 44.79], [-6.62, 4.89, 44.48], [-10.4, 1.21, 43.81], [-5.04, 0.83, 43.65], [-8.81, 3.49, 42.98], [-2.15, 3.21, 42.68], [-2.44, 5.35, 42.62], [-9.42, 5.81, 42.25], [-5.98, 5.38, 42.08], [-3.81, 2.21, 41.91], [-0.38, 2.62, 41.73], [-7.37, 2.17, 41.36], [-7.64, 0.03, 41.31], [-0.98, 0.29, 41.0], [-4.77, 4.0, 40.32], [-10.39, 4.38, 40.18], [-3.18, 1.74, 39.52], [-7.53, 2.0, 39.19], [-7.79, 6.21, 39.14], [-3.8, 5.77, 38.77], [-0.36, 6.17, 38.59], [-9.18, 3.0, 38.43], [-5.75, 2.57, 38.26], [-1.73, 3.04, 37.88], [-2.03, 5.18, 37.83], [-6.36, 4.89, 37.52], [-10.21, 1.29, 36.88], [-4.8, 0.9, 36.64], [-8.54, 3.53, 36.1], [-1.96, 3.13, 35.69], [-2.3, 5.28, 35.67], [-9.16, 5.83, 35.3], [-5.79, 5.47, 35.08], [-3.49, 2.07, 34.84], [-0.15, 2.67, 34.76], [-7.2, 2.26, 34.43], [-7.43, 0.14, 34.26], [-0.53, 0.22, 34.54], [-4.86, 3.8, 33.53], [-9.72, 4.29, 33.36], [-7.3, 2.23, 32.19], [-7.7, 0.07, 32.13], [-8.88, 3.24, 31.36], [-5.37, 2.58, 31.44], [-6.23, 4.86, 30.85]], "relaxed_positions_A": [[-5.49, 1.06, 7.76], [-7.33, 0.0, 9.23], [-7.33, 2.12, 10.69], [-5.5, 1.06, 13.69], [-7.33, 0.0, 15.15], [-7.33, 2.12, 16.62], [-5.5, 1.06, 19.62], [-7.33, 0.0, 21.08], [-7.33, 2.12, 22.54], [-5.48, 1.06, 25.54], [-7.35, 0.02, 26.97], [-7.33, 2.1, 28.46], [-7.33, 4.23, 7.76], [-9.16, 3.18, 9.23], [-9.16, 5.29, 10.69], [-7.33, 4.23, 13.69], [-9.16, 3.17, 15.15], [-9.16, 5.29, 16.62], [-7.33, 4.23, 19.62], [-9.16, 3.17, 21.08], [-9.16, 5.29, 22.54], [-7.33, 4.23, 25.56], [-9.17, 3.19, 27.03], [-9.16, 5.32, 28.47], [-1.83, 1.06, 7.76], [-3.66, 0.0, 9.23], [-3.66, 2.12, 10.69], [-1.83, 1.06, 13.69], [-3.66, 0.0, 15.15], [-3.66, 2.12, 16.62], [-1.83, 1.06, 19.62], [-3.66, 0.0, 21.08], [-3.66, 2.12, 22.54], [-1.82, 1.07, 25.53], [-3.64, 0.03, 27.0], [-3.65, 2.13, 28.48], [-3.66, 4.23, 7.76], [-5.49, 3.18, 9.23], [-5.5, 5.29, 10.69], [-3.66, 4.23, 13.69], [-5.5, 3.17, 15.15], [-5.5, 5.29, 16.62], [-3.66, 4.23, 19.62], [-5.5, 3.17, 21.08], [-5.5, 5.29, 22.54], [-3.68, 4.25, 25.57], [-5.5, 3.16, 27.02], [-5.52, 5.32, 28.48], [-9.16, 1.06, 7.76], [-10.99, 0.0, 9.23], [-0.0, 2.12, 10.69], [-9.16, 1.06, 13.69], [0.0, 0.0, 15.15], [0.0, 2.12, 16.62], [-9.16, 1.06, 19.62], [0.0, 0.0, 21.08], [0.0, 2.12, 22.54], [-9.18, 1.09, 25.53], [0.0, 0.02, 27.01], [-0.01, 2.13, 28.49], [-10.99, 4.23, 7.76], [-1.83, 3.18, 9.23], [-1.83, 5.29, 10.69], [0.0, 4.23, 13.69], [-1.83, 3.17, 15.15], [-1.83, 5.29, 16.62], [0.0, 4.23, 19.62], [-1.83, 3.17, 21.08], [-1.83, 5.29, 22.54], [0.0, 4.24, 25.55], [-1.83, 3.19, 27.01], [-1.84, 5.31, 28.48], [-3.63, 1.7, 52.56], [-4.5, 5.81, 52.59], [-1.01, 0.17, 52.71], [-2.08, 3.36, 51.86], [-2.56, 5.49, 51.83], [-0.06, 1.08, 50.65], [-5.03, 0.56, 50.32], [-9.29, 3.41, 49.41], [-2.39, 3.39, 49.72], [-2.62, 5.51, 49.59], [-9.71, 5.85, 49.19], [-6.4, 5.19, 49.12], [-4.05, 2.37, 48.93], [-0.67, 2.69, 48.72], [-7.53, 2.1, 48.31], [-7.89, 6.31, 48.27], [-1.27, 0.4, 47.85], [-5.07, 4.08, 47.29], [-10.68, 4.43, 47.08], [-3.47, 1.75, 46.47], [-7.82, 2.01, 46.14], [-8.08, 6.21, 46.09], [-4.08, 5.77, 45.72], [-0.65, 6.17, 45.54], [-9.46, 3.01, 45.38], [-6.04, 2.58, 45.21], [-2.02, 3.04, 44.83], [-2.31, 5.18, 44.78], [-6.64, 4.89, 44.47], [-10.42, 1.21, 43.8], [-5.06, 0.84, 43.64], [-8.83, 3.5, 42.98], [-2.17, 3.21, 42.67], [-2.46, 5.35, 42.61], [-9.44, 5.82, 42.24], [-6.0, 5.39, 42.07], [-3.83, 2.22, 41.9], [-0.4, 2.62, 41.72], [-7.39, 2.18, 41.35], [-7.66, 0.04, 41.3], [-1.0, 0.3, 40.99], [-4.79, 4.01, 40.32], [-10.41, 4.39, 40.18], [-3.2, 1.75, 39.51], [-7.55, 2.01, 39.18], [-7.81, 6.21, 39.13], [-3.82, 5.77, 38.76], [-0.38, 6.17, 38.58], [-9.2, 3.01, 38.42], [-5.77, 2.58, 38.25], [-1.75, 3.04, 37.88], [-2.05, 5.18, 37.82], [-6.38, 4.89, 37.51], [-10.17, 1.25, 36.9], [-4.8, 0.91, 36.65], [-8.59, 3.51, 36.06], [-1.97, 3.13, 35.69], [-2.31, 5.28, 35.65], [-9.16, 5.83, 35.28], [-5.78, 5.47, 35.07], [-3.49, 2.05, 34.84], [-0.14, 2.64, 34.77], [-7.19, 2.26, 34.41], [-7.42, 0.13, 34.26], [-0.52, 0.19, 34.54], [-4.81, 3.79, 33.54], [-9.79, 4.27, 33.35], [-7.3, 2.23, 32.18], [-7.7, 0.08, 32.12], [-8.87, 3.26, 31.33], [-5.38, 2.59, 31.42], [-6.23, 4.86, 30.88]], "largest_force_eV_per_A": 0.03}, "notes_on_the_results": {"warnings": ["Ag₂SiS₃'s bare levels, and so the dipole, are those of its partly filled plane, and may be far from a real surface's. So may the line-up, where the crystals hardly bond."]}, "run_times": ["structure search with the learned potential PET-MAD and D3 (144 atoms): 357 s on 16 vCPUs (AMD EPYC).", "r²SCAN+rVV10 potentials and edges of a bulk crystal in our DFT code, 2 runs (3 to 24 atoms): 4 to 13 s each on 16 vCPUs (AMD EPYC).", "HSE06 band edges of a bulk crystal in our DFT code (3 atoms): 7 s on 16 vCPUs (Intel Xeon).", "HSE06 band edges of a bulk crystal in our DFT code (24 atoms): 30 s on 60 vCPUs (AMD EPYC).", "r²SCAN+rVV10 relaxation of a slab in our DFT code, 3 runs (72 to 144 atoms): 35 to 373 s each on 16 vCPUs (AMD EPYC, Intel Xeon).", "r²SCAN+rVV10 single point of a slab in our DFT code, 3 runs (72 to 144 atoms): 29 to 165 s each on 16 vCPUs (AMD EPYC)."]}